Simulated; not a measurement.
{"formula": "BaFeCm2S5", "space_group": "I4cm", "property": "magnetic ground state among collinear orders", "method": {"name": "r²SCAN", "program": "dft", "known_error": "On compounds of Ce, Yb and the actinides in our tests, it told rightly whether a magnet has a net moment or is an antiferromagnet in 29 of 41, and gave moments to 30 of 43 that have no magnetic order."}, "notes": ["The moments are spins alone, and a site's is that within a sphere whose radius is about 0.4 of its atom's shortest bond.", "A label such as S1 counts that element's sites, in the structure's order."], "caution": "Some of these results are doubtful; see the notes after them.", "values": {"magnetic_order": "ferrimagnetic", "kind_of_order_is_decided_in_this_method": true, "net_moment_μB_per_formula_unit": 10.0, "magnetisation_T": 0.57, "site_moments_μB": {"Fe": -3.18, "Cm": 6.66, "S1": -0.05, "S2": -0.08, "S3": -0.09}, "list_of_orders": [{"order": "the ground state's order (spins opposed in none of the Cm–Cm pairs at 3.58 Å, all of the Cm–Fe pairs at 3.81 Å, none of the Cm–Cm pairs at 4.13 Å, all of the Cm–Fe pairs at 5.02 Å, all at 5.05 Å and none of the Cm–Cm pairs at 5.85 Å)", "energy_meV_per_magnetic_atom": -32}, {"order": "spins opposed in none of the Cm–Cm pairs at 3.58 Å, all of the Cm–Fe pairs at 3.81 Å, half of the Cm–Cm pairs at 4.13 Å, half of the Cm–Fe pairs at 5.02 Å, half at 5.05 Å and all of the Cm–Cm pairs at 5.85 Å", "energy_meV_per_magnetic_atom": -27}, {"order": "spins opposed in half of the Cm–Cm pairs at 3.58 Å, 3/4 of the Cm–Fe pairs at 3.81 Å, half of the Cm–Cm pairs at 4.13 Å, 3/4 of the Cm–Fe pairs at 5.02 Å, 3/4 at 5.05 Å and half of the Cm–Cm pairs at 5.85 Å", "energy_meV_per_magnetic_atom": -27}, {"order": "spins opposed in none of the Cm–Cm pairs at 3.58 Å, half of the Cm–Fe pairs at 3.81 Å, half of the Cm–Cm pairs at 4.13 Å, all of the Cm–Fe pairs at 5.02 Å, all at 5.05 Å and all of the Cm–Cm pairs at 5.85 Å", "energy_meV_per_magnetic_atom": -25}, {"order": "parallel spins", "energy_meV_per_magnetic_atom": 0}]}, "structure": {"cell": {"a": 7.79, "c": 13.486}, "sites": [["Ba", "4a", 0, 0, 0], ["Fe", "4b", 0.5, 0, 0.0044], ["Cm", "8c", 0.1621, 0.6621, 0.2524], ["S", "4a", 0, 0, 0.2512], ["S", "8c", 0.147, 0.647, 0.8832], ["S", "8c", 0.1512, 0.6512, 0.6153]], "relaxed_in": "r²SCAN", "starting_structure": "a guess, made by putting other elements into another crystal's structure, with its cell estimated from like compounds, by learned potentials and a fit to DFT's volumes"}, "ground_state": {"method": "r²SCAN", "program": "dft", "energy_above_hull_meV_per_atom": null}, "notes_on_the_results": {"notes": ["By their coarse meshes of k-points, the list's energies can be several meV off.", "The crystal's relaxation began in space group I4/mcm with 18 atoms in the primitive cell, and didn't keep that symmetry.", "Spins are parallel out to 3.57 Å, and opposed in all of the Cm–Fe pairs at 3.79 Å and in all at 3.84 Å. The pairs that S bridges at over 140° are Cm–S–Fe at 5.00 Å (180°) and 5.04 Å (175°), all opposed; and Cm–S–Cm at 5.84 Å (179°), all parallel.", "This is the lowest state found from 18 collinear starts. The list's distances and energies, per Fe or Cm atom, are from rougher runs with fewer k-points, on the structure relaxed from parallel spins. With the two compared states relaxed and with the full k-points, this state lies 33 meV per Fe or Cm atom below parallel spins. The list leaves out further states, from −24 up.", "Without a U, the gap in r²SCAN of a compound with moments on an open d shell can be several times too narrow.", "The d and f electrons can settle in several states here, and a plain start needn't reach the lowest. So after a first relaxation and search of the magnetic orders, the DFT code searched for it, on coarse settings and with no symmetry imposed. The r²SCAN structure and order were then found again, starting from that search's orbitals. A lower state may still exist, as in a larger cell. The starts and orders that this record tells of are the second search's. Each search of the orbitals was also tried with a negligible U, of 10⁻⁶ eV, which can change where it ends. The crystal isn't compared with competing phases, since their orbitals weren't searched in that way. The ground state wasn't run with spin–orbit coupling, since such a run can't be started from chosen orbitals here."]}}